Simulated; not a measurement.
{"formula": "Ba6PS2At3", "space_group": "C2/m", "property": "Bader charges", "method": {"name": "r²SCAN+rVV10, with Bader's analysis of the density", "program": "our DFT code", "known_error": "In our tests on over 100 crystals, our DFT code's and VASP's mean charges of an element differed by 0.01 e in the median, and by about 0.3 e at most, in perchlorates, where our DFT code's match a calculation with all the electrons."}, "notes": ["A Bader charge is not an oxidation state: in a salt it's usually smaller, and in an alloy it also counts how the atoms share the space.", "Our own script averages the atoms' charges, and gives any maximum of the density on a bond between two like atoms of a non-metal or metalloid to those atoms.", "Electrons between the atoms, as in an electride, count as an atom's unless the density has a maximum there.", "The values leave out spin–orbit coupling.", "The remaining notes are on the crystal's structure and ground state.", "Nearly all the compounds of At from which the hull is built are copies of like elements' compounds, so a missing competing phase is likelier than usual.", "Spin–orbit coupling, left out unless a result names it, is strong in At. In our r²SCAN tests it raised four astatides' formation energies by 0.2 eV per At atom, lowered KAtF₄'s by as much, and narrowed the astatides' gaps by up to 0.9 eV."], "structure": {"cell": {"a": 8.028, "b": 13.916, "c": 8.748, "beta": 107.83}, "sites": [["Ba", "4i", 0.2653, 0, 0.7997], ["Ba", "8j", 0.2327, 0.166, 0.2003], ["P", "2a", 0, 0, 0], ["S", "4g", 0, 0.3334, 0], ["At", "2d", 0, 0.5, 0.5], ["At", "4h", 0, 0.1664, 0.5]], "relaxed_in": "r²SCAN+rVV10", "starting_structure": "a guess, made by putting other elements into another crystal's structure, with its cell estimated from like compounds, by learned potentials and a fit to DFT's volumes"}, "values": {"mean_charges_e": {"Ba": 1.28, "P": -2.0, "S": -1.57, "At": -0.85}, "mean_basin_volumes_Å3": {"Ba": 30.3, "P": 43.1, "S": 37.5, "At": 55.0}}, "ground_state": {"method": "r²SCAN+rVV10", "program": "our DFT code", "energy_above_hull_meV_per_atom": 0, "magnetic_order": "none"}, "run_times": {"this_property": ["Our DFT code, r²SCAN+rVV10 single point with Bader charges (12 atoms, 192 k-points): 49 s on 16 vCPUs (Intel Xeon)."]}}